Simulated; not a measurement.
{"material": "Fm-3m CsH(111) on Pnma InSbS₃(001)", "family": "junctions of semiconductors and insulators", "design": {"substrate": "InSbS3", "film": "CsH", "fit": 1}, "method": "One abrupt interface between two stoichiometric slabs in vacuum, at 0 K, with the film strained to the substrate. Indices are on the axes of each space group's standard setting. Each crystal was relaxed beforehand in r²SCAN+rVV10 in VASP. The learned potential PET-MAD ranked its faces and endings, and with D3 chose the arrangement, and but for magnetic metals and some other magnets set the film's thinning and inner displacements and each slab's far face, which DFT holds as they are. r²SCAN+rVV10 in our DFT code (PAW, 480 eV, dipole correction) relaxed up to 6 Å on each side of the interface, and the same atoms of each slab alone, for up to three pairs of endings. The values are those of the pair with the highest work of separation less the cost of its two cuts, which is the potential's less what the bare slabs gain in DFT. Band edges are those of the unstrained bulk crystals in HSE06, plus any spin–orbit shift from r²SCAN in VASP, lined up by the atoms' potentials in each slab's middle, and followed to the interface along any field there.", "check_against_measurements": {"summary": "The valence offsets were compared with published measurements on 103 pairs, whatever face was measured, and the conduction offsets on 40, many of them derived from measured gaps. They were 0.91 and 0.93 eV off (root mean square). Half of the valence offsets were within 0.38 eV, but 19 missed by over 1 eV, and the worst by 3.9 eV. Sorted afterwards, those with a face that is said to be made neutral by a partly filled plane, or with a warning of a field, did no better than predicting no change, and those with a gap of over 6 eV were about 1.2 eV off. The work and the dipole are unchecked. About a fifth of the library was added after this comparison: most of its magnets, ordered alloys and semimetals, every crystal of over 24 atoms, and those with Pr, Nd or a noble gas.", "properties": {"valence offset": {"bar": "missed, with a mean error in a change of 0.92 eV, against a bar of 0.35 and 1.76 for predicting no change", "least_change_taken_as_resolved": "0.95 eV"}, "conduction offset": {"bar": "missed, with a mean error in a change of 0.70 eV, against a bar of 0.35 and 1.42 for predicting no change", "least_change_taken_as_resolved": "0.95 eV"}}}, "known_limit": "Our DFT code often warns that a k-mesh, which is shifted off Γ, lacks the crystal's symmetry. For 107 bulk crystals with that warning, the HSE06 gaps were within 0.1 eV of VASP's. Its effect on the slabs is untested.", "warnings": ["Nothing tests how far the two crystals would react in time, or whether this interface could be grown. Other faces, endings or oxygen contents can give very different values."], "caution": "Some of these results are doubtful; see the notes after them.", "substrate": {"formula": "InSbS3", "space_group": "Pnma", "lattice_lengths_A": [9.315, 3.827, 13.332], "face": "(001)", "cells_in_the_ending": 1, "outer_planes_before_relaxing": "S, Sb at 0.8 Å, S at 1.2 Å, In at 2.2 Å", "on_the_relaxed_bare_face": "each element's outermost atom lies at a depth of 0.0 Å for S, 0.9 Å for Sb and 2.0 Å for In", "hse06_gap_eV": 2.15, "r2scan_rvv10_gap_without_spin_orbit_coupling_eV": 1.7, "spin_orbit_coupling_included": true, "bare_ionisation_energy_eV": 6.54, "bare_electron_affinity_eV": 4.39}, "film": {"formula": "CsH", "space_group": "Fm-3m", "lattice_lengths_A": [6.315, 6.315, 6.315], "face": "(111)", "cells_in_the_ending": 2, "outer_planes_before_relaxing": "Cs, H₂ at 1.8 Å", "on_the_relaxed_bare_face": "each element's outermost atom lies at a depth of 0.0 Å for Cs and 1.2 Å for H", "note": "The lattice lengths are the unstrained crystal's, and the bare levels the strained film's.", "hse06_gap_eV": 3.22, "r2scan_rvv10_gap_without_spin_orbit_coupling_eV": 2.56, "spin_orbit_coupling_included": true, "bare_ionisation_energy_eV": 2.41, "bare_electron_affinity_eV": -0.81}, "fit": "4 cells of CsH(111) on 2 of InSbS₃(001), with [11-2] along [010], in 71.3 Å² and 100 atoms; the film is strained by +4.3% and −1.0% in the plane and −1.3% along its normal", "values": {"valence_offset_eV": 2.11, "conduction_offset_eV": 3.18, "work_of_separation_J_per_m2": 0.19, "shortest_distance_across_A": 3.7, "interface_dipole_eV": -2.02, "alignment": "staggered (type II), with the lower conduction edge in InSbS₃ and the higher valence edge in CsH"}, "standard_errors": {"valence_offset_eV": 0.2, "conduction_offset_eV": 0.2, "interface_dipole_eV": 0.2}, "definitions": {"valence_offset_eV": "The film's valence edge less the substrate's.", "conduction_offset_eV": "The film's conduction edge less the substrate's.", "work_of_separation_J_per_m2": "The energy to part the interface into two relaxed slabs, with the film still strained.", "shortest_distance_across_A": "The shortest distance between an atom of the substrate and one of the film.", "interface_dipole_eV": "How far joining raises the film's levels against the substrate's, from where a common vacuum level puts them.", "standard_errors": "Rough allowances for tied endings, a field in a slab, charge in r²SCAN's bands or a semimetal's gap on the k-mesh. They aren't statistical, and leave out the method's own error."}, "search": ["the learned potential PET-MAD, with D3's dispersion, relaxed 32 placings, and has a work of separation of 0.42 J/m² for this one", "InSbS₃ ends, before relaxing and in one cell of its face, in S, Sb at 0.8 Å, S at 1.2 Å, In at 2.2 Å", "CsH(111) is made neutral by a partly filled outer plane, and ends, before relaxing and in 2 cells of its face, in Cs, H₂ at 1.8 Å"], "other_endings": [], "bonding": "shortest distance across 3.70 Å (Cs–S, the film's atom first); contacts within 1.17 times their covalent radii and 0.7 Å of both atoms' shortest: Cs–S 7.0 per nm² at 3.70–4.03 Å, Cs–Sb 1.4 per nm² at 3.85 Å", "structure": {"cell_A": [[7.654, 0.0, 0.0], [0.0, 9.315, 0.0], [0.0, 0.0, 51.84]], "symbols": "S Sb S In S S In S Sb S S Sb S In S S In S Sb S S Sb S In S S In S Sb S S Sb S In S S In S Sb S S Sb S In S S In S Sb S S Sb S In S S In S Sb S Cs H H Cs Cs H H Cs Cs H H Cs Cs H H Cs Cs H H Cs Cs H H Cs Cs H H Cs Cs H H Cs Cs H H Cs Cs H H Cs", "substrate_atoms": 60, "positions_from_the_learned_potential_A": [[2.87, 7.65, 6.56], [0.96, 9.11, 7.49], [0.96, 4.52, 7.68], [2.87, 5.96, 8.57], [2.87, 1.45, 9.13], [0.96, 7.77, 9.55], [0.96, 3.29, 9.91], [2.88, 4.71, 10.84], [2.87, 0.22, 11.31], [0.96, 1.77, 12.05], [0.96, 6.43, 13.21], [2.87, 4.9, 13.99], [2.87, 0.03, 14.4], [0.96, 7.91, 15.36], [0.96, 3.18, 15.74], [2.87, 6.14, 16.18], [2.87, 1.4, 16.56], [0.96, 9.28, 17.52], [0.96, 4.42, 17.93], [2.87, 2.89, 18.72], [2.87, 7.54, 19.87], [0.96, 9.12, 20.5], [0.96, 4.65, 21.14], [2.87, 6.07, 22.05], [2.87, 1.65, 22.32], [0.96, 7.94, 22.78], [0.95, 3.37, 23.38], [2.87, 4.83, 24.29], [2.89, 0.19, 24.26], [0.98, 1.64, 25.38], [6.7, 7.65, 6.56], [4.79, 9.11, 7.49], [4.79, 4.52, 7.68], [6.7, 5.96, 8.57], [6.7, 1.45, 9.13], [4.79, 7.77, 9.55], [4.79, 3.29, 9.91], [6.7, 4.71, 10.84], [6.7, 0.22, 11.31], [4.78, 1.77, 12.05], [4.78, 6.43, 13.21], [6.7, 4.9, 13.99], [6.7, 0.03, 14.4], [4.78, 7.91, 15.36], [4.78, 3.18, 15.74], [6.7, 6.14, 16.18], [6.7, 1.4, 16.56], [4.78, 9.28, 17.52], [4.78, 4.42, 17.93], [6.7, 2.89, 18.72], [6.7, 7.54, 19.87], [4.78, 9.11, 20.49], [4.79, 4.65, 21.15], [6.71, 6.05, 22.07], [6.7, 1.63, 22.4], [4.78, 7.95, 22.78], [4.8, 3.37, 23.39], [6.71, 4.84, 24.31], [6.7, 0.22, 24.4], [4.76, 1.64, 25.38], [4.56, 6.4, 45.28], [6.64, 6.43, 43.48], [3.33, 4.07, 43.98], [1.69, 6.41, 42.2], [5.63, 4.09, 41.78], [4.26, 6.41, 40.15], [0.61, 4.07, 40.22], [6.95, 6.4, 38.4], [3.12, 4.08, 38.4], [1.84, 6.4, 36.6], [5.67, 4.08, 36.6], [4.39, 6.4, 34.8], [0.57, 4.08, 34.8], [6.88, 6.37, 33.11], [3.29, 4.08, 33.3], [1.96, 6.38, 31.52], [5.72, 4.06, 30.87], [4.08, 6.39, 29.37], [0.89, 4.08, 30.01], [2.84, 3.97, 27.75], [4.56, 1.74, 45.28], [6.64, 1.78, 43.48], [3.33, 8.73, 43.98], [1.69, 1.75, 42.2], [5.63, 8.75, 41.78], [4.26, 1.76, 40.15], [0.61, 8.73, 40.22], [6.95, 1.75, 38.4], [3.12, 8.73, 38.4], [1.84, 1.75, 36.6], [5.67, 8.73, 36.6], [4.39, 1.75, 34.8], [0.57, 8.73, 34.8], [6.86, 1.74, 33.13], [3.29, 8.72, 33.29], [1.92, 1.8, 31.57], [5.72, 8.69, 30.94], [4.11, 1.68, 29.53], [0.85, 8.76, 30.2], [2.69, 8.78, 28.06]], "relaxed_positions_A": [[2.87, 7.65, 6.56], [0.96, 9.11, 7.49], [0.96, 4.52, 7.68], [2.87, 5.96, 8.57], [2.87, 1.45, 9.13], [0.96, 7.77, 9.55], [0.96, 3.29, 9.91], [2.88, 4.71, 10.84], [2.87, 0.22, 11.31], [0.96, 1.77, 12.05], [0.96, 6.43, 13.21], [2.87, 4.9, 13.99], [2.87, 0.03, 14.4], [0.96, 7.91, 15.36], [0.96, 3.18, 15.74], [2.87, 6.14, 16.18], [2.87, 1.4, 16.56], [0.96, 9.28, 17.52], [0.96, 4.42, 17.93], [2.87, 2.89, 18.72], [2.87, 7.54, 19.87], [0.96, 9.1, 20.56], [0.96, 4.63, 21.13], [2.87, 6.06, 22.05], [2.87, 1.63, 22.36], [0.96, 7.91, 22.81], [0.95, 3.38, 23.39], [2.87, 4.83, 24.29], [2.88, 0.23, 24.35], [0.98, 1.68, 25.41], [6.7, 7.65, 6.56], [4.79, 9.11, 7.49], [4.79, 4.52, 7.68], [6.7, 5.96, 8.57], [6.7, 1.45, 9.13], [4.79, 7.77, 9.55], [4.79, 3.29, 9.91], [6.7, 4.71, 10.84], [6.7, 0.22, 11.31], [4.78, 1.77, 12.05], [4.78, 6.43, 13.21], [6.7, 4.9, 13.99], [6.7, 0.03, 14.4], [4.78, 7.91, 15.36], [4.78, 3.18, 15.74], [6.7, 6.14, 16.18], [6.7, 1.4, 16.56], [4.78, 9.28, 17.52], [4.78, 4.42, 17.93], [6.7, 2.89, 18.72], [6.7, 7.54, 19.87], [4.79, 9.1, 20.56], [4.78, 4.63, 21.13], [6.7, 6.05, 22.05], [6.71, 1.6, 22.42], [4.78, 7.91, 22.81], [4.8, 3.38, 23.39], [6.7, 4.84, 24.3], [6.7, 0.24, 24.46], [4.77, 1.68, 25.41], [4.53, 6.39, 45.38], [6.61, 6.42, 43.58], [3.3, 4.06, 44.08], [1.65, 6.39, 42.29], [5.6, 4.08, 41.87], [4.23, 6.4, 40.24], [0.58, 4.06, 40.32], [6.91, 6.39, 38.49], [3.09, 4.06, 38.49], [1.81, 6.39, 36.7], [5.64, 4.06, 36.7], [4.36, 6.39, 34.9], [0.54, 4.06, 34.9], [6.88, 6.37, 33.11], [3.22, 4.06, 33.22], [1.88, 6.35, 31.54], [5.73, 4.05, 31.04], [4.11, 6.38, 29.37], [0.85, 4.06, 29.88], [2.94, 4.0, 27.89], [4.53, 1.73, 45.38], [6.61, 1.76, 43.58], [3.3, 8.71, 44.08], [1.65, 1.73, 42.29], [5.6, 8.74, 41.87], [4.23, 1.74, 40.24], [0.58, 8.72, 40.32], [6.91, 1.73, 38.49], [3.09, 8.72, 38.49], [1.81, 1.73, 36.7], [5.64, 8.72, 36.7], [4.36, 1.73, 34.9], [0.54, 8.72, 34.9], [6.88, 1.74, 33.12], [3.2, 8.72, 33.21], [1.87, 1.77, 31.56], [5.7, 8.71, 31.13], [4.12, 1.69, 29.46], [0.83, 8.71, 30.02], [2.84, 8.71, 28.11]], "largest_force_eV_per_A": 0.038}, "notes_on_the_results": {"warnings": ["The slab of CsH carries a field, by which its levels are put 0.15 eV higher at the interface than in its middle. The values are less sure for that.", "CsH's bare levels, and so the dipole, are those of its partly filled plane, and may be far from a real surface's. So may the line-up, where the crystals hardly bond.", "In r²SCAN's narrower gaps the two crystals' bands overlap, so charge that passes between them may make the offsets too small."]}, "run_times": ["structure search with the learned potential PET-MAD and D3 (100 atoms): 158 s on 16 vCPUs (AMD EPYC).", "r²SCAN+rVV10 potentials and edges of a bulk crystal in our DFT code, 2 runs (2 to 20 atoms): 3 to 7 s each on 16 vCPUs (AMD EPYC, Intel Xeon).", "HSE06 band edges of a bulk crystal in our DFT code, 2 runs (2 to 20 atoms): 4 to 15 s each on 16 vCPUs (AMD EPYC).", "r²SCAN+rVV10 relaxation of a slab in our DFT code, 3 runs (40 to 100 atoms): 42 to 207 s each on 16 vCPUs (Intel Xeon).", "r²SCAN+rVV10 single point of a slab in our DFT code, 3 runs (40 to 100 atoms): 26 to 96 s each on 16 vCPUs (Intel Xeon)."]}